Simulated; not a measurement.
{"property": "ideal tensile strength", "host": "Mo", "host_structure": "bcc", "load": "tension along [1 0 0]", "guest": "Mn on 1 of 16 Mo sites", "cell": "Mo15Mn", "series": ["The ideal strength of bcc Mo in tension along [1 0 0], with a guest on 1 of 16 Mo sites", "The ideal strength of bcc Mo in tension along [1 0 0], by its share of Mn on Mo sites"], "definition": "The crystal is stretched along [1 0 0], which is z, with its atoms and the other five stresses relaxed. The x axis is along [0 1 0]. The guests form an ordered, neutral superlattice, whether or not so much would dissolve. Its planes of guests can set the peak, so a random solution's strength may be quite different. The ideal strength is the first peak of the true stress against the engineering strain, along a path that keeps the cell's periodicity and the symmetry that the load leaves. It is an upper bound for a crystal with no defects, and real ones usually fail far below it.", "method": "r²SCAN, PBEsol and RPBE each relaxed the crystal and followed its own path, in VASP 6.6.1 (a patched build), in a cell of 16 atoms with 432 k-points and Methfessel–Paxton smearing of 0.2 eV. All values are from plane waves to 600 eV and the PAW datasets Mo_sv_GW and Mn_sv_GW. Stresses were corrected for the basis's Pulay stress. An optimiser of ours relaxed whatever the load's symmetry leaves free, until what was left should change the stress by about 1% or 0.02 GPa, though a point, even the peak, can be some 6% high where the crystal is about to give way. The highest point was then nudged, within that symmetry, and relaxed again more tightly. A fall of under 2% or 0.12 GPa isn't counted as a peak. The peak is the highest calculated point, so its strain can be off by half a step, and its stress can be about 2% low. The runs had collinear spin, from a moment on the guest. With no load, the cell was also relaxed from a shake, which found nothing over 0.015 eV lower. The pure host's path, on its own usual k-mesh, was tested near its highest stress, and further back if it was unstable there. The test took the phonons by finite displacements (Phonopy), at the 32 wavevectors of a supercell of 32 atoms with 216 k-points, and long waves in every direction from the elastic constants under that stress. It misses instabilities at other wavevectors, and any that has healed by that strain. Wavevectors are in the conventional cell's reciprocal vectors. There is no spin–orbit coupling, zero-point motion or temperature.", "known_errors": "Values of this sort haven't been checked against measurements. In a sample of cases, a finer k-mesh with less smearing moved most peaks by under 1%, but several metals' by up to 7%. Where a curve pauses, the mesh can also decide whether that pause counts as the first peak, and so change the value severalfold. Single points in a second code, our DFT code, on the same structures gave most peak stresses within 2%, and all over 1 GPa within 6%. A metal's first slope is less certain than its peak. In tests of a metal with a guest, the finer mesh moved changes from the pure host of under 20% by up to 2 percentage points, so a smaller change means little.", "doubts": ["Some of these results are doubtful; see the notes after them."], "peak_stress_GPa": {"r2SCAN": 27.7, "PBEsol": 26.8, "RPBE": 24.3}, "agreement": "The methods span 3.4 GPa, or 13% of their mean size.", "strain_at_the_peak_percent": {"r2SCAN": 12.5, "PBEsol": 12.5, "RPBE": 12.5}, "how_the_path_ends": {"r2SCAN, PBEsol and RPBE": "The stress passes through a smooth peak."}, "earlier_instability": "Whether a distortion that the path forbids sets in earlier wasn't tested. In r²SCAN, in the pure host, no tested phonon or long wave is clearly unstable at a strain of 12.5%, where the stress is 100% of its highest.", "pure_host_peak_stress_on_the_same_k_points_GPa": {"r2SCAN": 31.6, "PBEsol": 30.1, "RPBE": 27.4}, "change_from_the_pure_host_percent": {"r2SCAN": -12.2, "PBEsol": -11.1, "RPBE": -11.5}, "agreement_on_the_change": "The methods agree on the sign. They span 1.1 percentage points, or 9% of their mean size.", "unstrained_crystal": {"space_group": "Pm-3m (221)", "conventional_cell_to_which_the_indices_refer_as_a_mean_over_the_supercell": {"r2SCAN": {"a_ang": 3.144}, "PBEsol": {"a_ang": 3.115}, "RPBE": {"a_ang": 3.165}}, "volume_that_the_guest_adds_good_to_about_1_r2SCAN_ang3": -1.8, "guest_moment_r2SCAN_muB": 3.22, "structure_r2SCAN": {"cell_ang": [[0.0, 6.288, 0.0], [6.288, 0.0, 0.0], [0.0, 0.0, -6.288]], "atoms_ang": ["Mo 1.577 4.710 -4.710", "Mo 4.710 1.577 -4.710", "Mo 0.000 0.000 -3.144", "Mo 1.577 1.577 -1.577", "Mo 3.144 0.000 0.000", "Mo 0.000 3.144 0.000", "Mo 1.577 1.577 -4.710", "Mo 3.144 3.144 -3.144", "Mo 4.710 1.577 -1.577", "Mo 1.577 4.710 -1.577", "Mo 3.144 3.144 0.000", "Mo 4.710 4.710 -4.710", "Mo 0.000 3.144 -3.144", "Mo 3.144 0.000 -3.144", "Mo 4.710 4.710 -1.577", "Mn 0.000 0.000 0.000"]}}, "path_r2SCAN": {"columns": ["strain_percent", "stress_GPa", "energy_meV_per_atom", "volume_change_percent", "strain_along_x_percent", "strain_along_y_percent", "the_Mo–Mo_bond_that_stretches_most_ang", "moment_muB_per_cell"], "rows": ["0.0 | 0.0 | 0.0 | 0.0 | 0.0 | 0.0 | 3.154 | 2.49", "1.0 | 3.59 | 1.7 | 0.5 | -0.3 | -0.3 | 3.189 | 2.5", "2.5 | 8.58 | 10.5 | 1.2 | -0.6 | -0.6 | 3.241 | 2.54", "5.0 | 15.8 | 39.9 | 2.3 | -1.3 | -1.3 | 3.327 | 2.63", "7.5 | 21.7 | 84.2 | 3.4 | -1.9 | -1.9 | 3.414 | 2.78", "10.0 | 25.9 | 139.6 | 4.4 | -2.6 | -2.6 | 3.5 | 2.92", "12.5 | 27.7 | 201.3 | 5.0 | -3.4 | -3.4 | 3.593 | 2.97", "13.4 | 27.7 | 222.6 | 5.2 | -3.7 | -3.7 | 3.623 | 2.95", "15.0 | 27.4 | 263.4 | 5.4 | -4.3 | -4.3 | 3.683 | 2.95", "17.5 | 25.6 | 321.9 | 5.3 | -5.3 | -5.3 | 3.738 | 3.11"]}, "path_PBEsol_strain_percent_and_stress_GPa": "0.0 -0.04; 1.0 3.73; 2.5 8.76; 5.0 15.9; 7.5 21.6; 10.0 25.5; 11.2 26.5; 12.5 26.8; 13.8 26.1; 15.0 24.6", "path_RPBE_strain_percent_and_stress_GPa": "0.0 -0.01; 1.0 3.25; 2.5 7.72; 5.0 14.2; 7.5 19.4; 10.0 22.9; 11.2 23.9; 12.5 24.3; 15.0 23.4", "at_the_highest_stress_r2SCAN": {"space_group": "P4/mmm (123)", "stresses_xx_yy_zz_yz_xz_xy_GPa_tension_positive": [-0.01, -0.01, 27.7, 0.0, 0.0, 0.0], "bonds_in_the_cell_with_their_lengths_unstrained_and_here_ang": ["4 Mo–Mo: 3.15 to 3.59", "2 Mo–Mn: 3.14 to 3.54", "6 Mo–Mo: 3.14 to 3.54", "4 Mo–Mo: 3.13 to 3.48", "8 Mo–Mo: 2.72 to 2.80", "16 Mo–Mo: 2.73 to 2.80", "8 Mo–Mn: 2.73 to 2.80", "4 more sets", "12 Mo–Mo: 3.14 to 3.04", "4 Mo–Mn: 3.14 to 3.04", "8 Mo–Mo: 3.15 to 3.04"], "structure": {"cell_ang": [[0.0, 6.076, 0.0], [6.076, 0.0, 0.0], [0.0, 0.0, -7.074]], "atoms_ang": ["Mo 1.518 4.558 -5.277", "Mo 4.558 1.518 -5.277", "Mo 0.000 0.000 -3.537", "Mo 1.518 1.518 -1.797", "Mo 3.038 0.000 0.000", "Mo 0.000 3.038 0.000", "Mo 1.518 1.518 -5.277", "Mo 3.038 3.038 -3.537", "Mo 4.558 1.518 -1.797", "Mo 1.518 4.558 -1.797", "Mo 3.038 3.038 0.000", "Mo 4.558 4.558 -5.277", "Mo 0.000 3.038 -3.537", "Mo 3.038 0.000 -3.537", "Mo 4.558 4.558 -1.797", "Mn 0.000 0.000 0.000"]}}, "notes_on_the_results": {"doubts": ["In PBEsol the cell's moment is 1.4 μB with no load and 2.5 at the highest stress, where r²SCAN starts with 2.5, so it may follow another magnetic state."]}, "run_times": ["r²SCAN relaxation of the crystal, in VASP, 2 runs (1 atoms): 29 to 178 s each on 16 vCPUs (AMD EPYC).", "r²SCAN relaxations of the crystal with its guest, in VASP (16 atoms): 6,300 s on 32 vCPUs (AMD EPYC).", "r²SCAN relaxations along the path, in VASP, 9 runs (16 atoms): 1,207 to 3,421 s each on 32 vCPUs (AMD EPYC).", "r²SCAN relaxations along the path, in VASP, 2 runs (1 atoms): 404 to 839 s each on 16 vCPUs (AMD EPYC).", "r²SCAN phonons and stiffness of the unstrained crystal, in VASP (32 atoms): 2,504 s on 32 vCPUs (Intel Xeon).", "r²SCAN phonons and stiffness of the strained crystal, in VASP (32 atoms): 2,670 s on 32 vCPUs (Intel Xeon).", "PBEsol relaxation of the crystal, in VASP (16 atoms): 1,124 s on 32 vCPUs (AMD EPYC).", "PBEsol relaxations along the path, in VASP, 7 runs (16 atoms): 1,229 to 2,871 s each on 32 vCPUs (AMD EPYC, Intel Xeon).", "PBEsol relaxation of the crystal, in VASP (1 atoms): 20 s on 16 vCPUs (AMD EPYC).", "PBEsol relaxations along the path, in VASP (1 atoms): 135 s on 16 vCPUs (AMD EPYC).", "RPBE relaxation of the crystal, in VASP (16 atoms): 763 s on 32 vCPUs (AMD EPYC).", "RPBE relaxations along the path, in VASP, 5 runs (16 atoms): 967 to 1,971 s each on 32 vCPUs (AMD EPYC, Intel Xeon).", "RPBE relaxation of the crystal, in VASP (1 atoms): 20 s on 16 vCPUs (AMD EPYC).", "RPBE relaxations along the path, in VASP (1 atoms): 184 s on 16 vCPUs (AMD EPYC)."]}